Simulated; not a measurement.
{"series": "The slip by 1/6[1 1 -2] on (1 1 1), in the glide set in zinc-blende BAs, by free carriers", "what_changes": "the free carriers", "about": "These values are gathered from the members' own records, and the series may have further members that aren't given here. A pair of members is compared in the methods that have both. The methods disagree on it if two put it in opposite orders, each by more than any stated margin, and it's otherwise too close to tell if one is within that margin. Signs are counted likewise. A percentage is null where the mean size is within the margin. Agreement between methods doesn't show that they're right.", "quantities": [{"quantity": "the highest energy on the straight path, in mJ/m²", "methods_and_checks": [{"for": ["10×10²⁰ free electrons per cm³", "2×10²⁰ free electrons per cm³", "2×10²⁰ free holes per cm³", "10×10²⁰ free holes per cm³"], "about": "r²SCAN relaxed a member in the DFT code, with plane waves and PAW, and any other functional is a single point on that structure, scaled to its own volume but for HSE06 and TASK. The carriers have a uniform background of opposite charge in place of dopants, in the neutral crystal's lattice. The smearing weakens their binding, and a deep level can draw only on the carriers of this short cell. The energy of slip hasn't been checked against measurements. The effect of strain or of carriers hasn't been checked against measurements."}, {"for": ["none"], "about": "r²SCAN relaxed a member in the DFT code, with plane waves and PAW, and any other functional is a single point on that structure, scaled to its own volume but for HSE06 and TASK. The energy of slip hasn't been checked against measurements."}], "members": [{"member": "10×10²⁰ free electrons per cm³", "r2SCAN": 2441.0, "HSE06": 2556.0, "PBEsol": 2350.0, "LDA": 2416.0}, {"member": "2×10²⁰ free electrons per cm³", "r2SCAN": 2476.0, "HSE06": 2605.0, "PBEsol": 2371.0, "LDA": 2440.0}, {"member": "none", "r2SCAN": 2486.0, "HSE06": 2615.0, "PBEsol": 2378.0, "LDA": 2448.0}, {"member": "2×10²⁰ free holes per cm³", "r2SCAN": 2402.0, "HSE06": 2515.0, "PBEsol": 2303.0, "LDA": 2371.0}, {"member": "10×10²⁰ free holes per cm³", "r2SCAN": 2142.0, "HSE06": 2176.0, "PBEsol": 2078.0, "LDA": 2147.0}], "agreement": {"margin": 5.0, "all methods": {"on_each_member's_sign": {"agree": 5, "disagree": 0}, "on_each_pair's_order": {"agree": 10, "disagree": 0}}, "HSE06 against r2SCAN": {"on_each_member's_sign": {"agree": 5, "disagree": 0}, "on_each_pair's_order": {"agree": 10, "disagree": 0}, "mean_difference": 104.0, "mean_absolute_difference_as_percent_of_the_mean_size": 4.4, "mean_absolute_difference_in_changes_between_members_as_percent_of_their_mean_size": 27.0}, "PBEsol against r2SCAN": {"on_each_member's_sign": {"agree": 5, "disagree": 0}, "on_each_pair's_order": {"agree": 10, "disagree": 0}, "mean_difference": -93.4, "mean_absolute_difference_as_percent_of_the_mean_size": 3.9, "mean_absolute_difference_in_changes_between_members_as_percent_of_their_mean_size": 13.4}, "LDA against r2SCAN": {"on_each_member's_sign": {"agree": 5, "disagree": 0}, "on_each_pair's_order": {"agree": 10, "disagree": 0}, "mean_difference": -25.0, "mean_absolute_difference_as_percent_of_the_mean_size": 1.1, "mean_absolute_difference_in_changes_between_members_as_percent_of_their_mean_size": 12.7}}}]}